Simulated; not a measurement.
{"material": "Pm-3m ScPd₃(100) on Fm-3m CaSe(100)", "family": "metals on semiconductors and insulators", "design": {"substrate": "CaSe", "film": "ScPd3", "fit": 1}, "method": "One abrupt interface between two stoichiometric slabs in vacuum, at 0 K, with the film strained to the substrate. Indices are on the axes of each space group's standard setting. Each crystal was relaxed beforehand in r²SCAN+rVV10 in VASP. The learned potential PET-MAD ranked its faces and endings, and with D3 chose the arrangement, and but for magnetic metals and some other magnets set the film's thinning and inner displacements and each slab's far face, which DFT holds as they are. r²SCAN+rVV10 in our DFT code (PAW, 480 eV, dipole correction) relaxed up to 6 Å on each side of the interface, and the same atoms of each slab alone, for up to three pairs of endings. The values are those of the pair with the highest work of separation less the cost of its two cuts, which is the potential's less what the bare slabs gain in DFT. Band edges are those of the unstrained bulk crystals in HSE06, plus any spin–orbit shift from r²SCAN in VASP, lined up by the atoms' potentials in each slab's middle, and followed to the interface along any field there.", "check_against_measurements": {"summary": "The barriers were compared with published measurements on 249 pairs, whatever face was measured and with a pair's two barriers related by its measured gap, and were 0.45 eV off for electrons and 0.53 for holes (root mean square), with the largest misses on wide gaps. Their differences between two substrates under one metal beat predicting none, though for electrons only narrowly without the gaps of over 5 eV, but those between two metals on one substrate didn't: they were 0.44 eV off against 0.38, though 70% of those measured at 0.2 eV or more had the right sign. The works were compared with those of 62 pairs, mostly from liquid drops on ceramics or glass and then raised by 28% (the median by which the solid metals' calculated surface energies exceed their liquids' measured surface tensions), and were 0.76 J/m² too high on average, most of all on nitrides, SiC and diamond, and their differences were worse than predicting none (1.04 against 0.54 J/m²). The dipole is unchecked. Where two metals' barriers were calculated to differ by 0.65 eV or more, the measured difference was typically a third of that, so a ranking of metals is the calculation's, and may not hold in real contacts. The 25 electron barriers that were calculated at 0.6 eV or less, with 1.5 eV or more for holes, were 0.5 eV too low on average. About a fifth of the library was added after this comparison: most of its magnets, ordered alloys and semimetals, every crystal of over 24 atoms, and those with Pr, Nd or a noble gas. Eleven electron barriers with those metals, seven of them Cr's, were then 0.77 eV off, or 0.43 without Cr on BN, which was 2.2 eV too low. Three more were stopped unfinished.", "properties": {"electron barrier": {"bar": "missed, with an error in a change of substrate of 0.63 eV, against a bar of 0.40 and 1.31 for predicting no change", "least_change_taken_as_resolved": "0.65 eV"}, "hole barrier": {"bar": "missed, with an error in a change of substrate of 0.80 eV, against a bar of 0.40 and 1.71 for predicting no change", "least_change_taken_as_resolved": "0.8 eV"}}, "failed": {"a barrier's change between two metals on one substrate": "an error of 0.44 eV, against a bar of 0.40 and 0.38 for predicting no change", "work of separation": "an error in a change of 1.04 J/m², against a bar of 0.45 and 0.54 for predicting no change"}}, "known_limit": "Against measurements of liquid metals on crystals with a gap, this method's works of separation did worse than predicting no change. They are those of ideal, clean faces, and can be many times the measured ones, above all on diamond, SiC and nitrides. Our DFT code often warns that a k-mesh, which is shifted off Γ, lacks the crystal's symmetry. For 107 bulk crystals with that warning, the HSE06 gaps were within 0.1 eV of VASP's. Its effect on the slabs is untested.", "warnings": ["Nothing tests how far the two crystals would react in time, or whether this interface could be grown. Other faces, endings or oxygen contents can give very different values."], "substrate": {"formula": "CaSe", "space_group": "Fm-3m", "lattice_lengths_A": [5.92, 5.92, 5.92], "face": "(100)", "cells_in_the_ending": 1, "outer_planes_before_relaxing": "CaSe, CaSe at 3.0 Å", "on_the_relaxed_bare_face": "each element's outermost atom lies at a depth of 0.0 Å for Se and 0.1 Å for Ca", "hse06_gap_eV": 2.85, "r2scan_rvv10_gap_without_spin_orbit_coupling_eV": 2.46, "spin_orbit_coupling_included": true, "bare_ionisation_energy_eV": 5.03, "bare_electron_affinity_eV": 2.19}, "film": {"formula": "ScPd3", "space_group": "Pm-3m", "lattice_lengths_A": [3.966, 3.966, 3.966], "face": "(100)", "cells_in_the_ending": 1, "outer_planes_before_relaxing": "Pd₂, ScPd at 2.0 Å", "on_the_relaxed_bare_face": "each element's outermost atom lies at a depth of 0.0 Å for Pd and 1.9 Å for Sc", "note": "The lattice lengths are the unstrained crystal's, and the bare levels the strained film's.", "bare_work_function_eV": 4.78}, "fit": "9 cells of ScPd₃(100) on 8 of CaSe(100), with [001] along [001], in 140.2 Å² and 220 atoms; the film is strained by −0.5% and −0.5% in the plane and +0.7% along its normal", "values": {"electron_barrier_eV": 1.08, "hole_barrier_eV": 1.76, "work_of_separation_J_per_m2": 1.34, "shortest_distance_across_A": 2.55, "interface_dipole_eV": 1.51}, "standard_errors": {}, "definitions": {"electron_barrier_eV": "The substrate's conduction edge less the Fermi level.", "hole_barrier_eV": "The Fermi level less the substrate's valence edge.", "work_of_separation_J_per_m2": "The energy to part the interface into two relaxed slabs, with the film still strained.", "shortest_distance_across_A": "The shortest distance between an atom of the substrate and one of the film.", "interface_dipole_eV": "How far joining raises the film's levels against the substrate's, from where a common vacuum level puts them."}, "search": ["the learned potential PET-MAD, with D3's dispersion, relaxed 32 placings of 2 pairs of endings, and has a work of separation of 1.38 J/m² for this one", "CaSe ends, before relaxing and in one cell of its face, in CaSe, CaSe at 3.0 Å", "ScPd₃ ends, before relaxing and in one cell of its face, in Pd₂, ScPd at 2.0 Å"], "other_endings": ["in the same DFT with ScPd₃ ending in ScPd, Pd₂ at 2.0 Å, which ranks 0.32 J/m² behind: electron barrier 0.36 eV, hole barrier 2.49 eV, dipole +1.62 eV and work of separation 1.03 J/m², with a bare work function of 4.17 eV for ScPd₃ and Pd–Se nearest across (its joined cell's furthest atom, of Sc, moved 0.33 Å)"], "bonding": "shortest distance across 2.55 Å (Pd–Se, the film's atom first); contacts within 1.17 times their covalent radii and 0.7 Å of both atoms' shortest: Pd–Se 10.0 per nm² at 2.55–2.83 Å, Pd–Ca 17.1 per nm² at 2.78–3.35 Å", "structure": {"cell_A": [[8.373, 8.373, 0.0], [-8.373, 8.373, 0.0], [0.0, 0.0, 43.2]], "symbols": "Ca Se Ca Se Ca Se Ca Se Ca Se Ca Se Ca Se Ca Se Ca Se Ca Se Ca Se Ca Se Ca Se Ca Se Ca Se Ca Se Ca Se Ca Se Ca Se Ca Se Ca Se Ca Se Ca Se Ca Se Ca Se Ca Se Ca Se Ca Se Ca Se Ca Se Ca Se Ca Se Ca Se Ca Se Ca Se Ca Se Ca Se Ca Se Ca Se Ca Se Ca Se Ca Se Ca Se Ca Se Ca Se Ca Se Ca Se Ca Se Ca Se Ca Se Ca Se Ca Se Ca Se Ca Se Ca Se Ca Se Sc Pd Pd Pd Sc Pd Pd Pd Sc Pd Pd Pd Sc Pd Pd Pd Sc Pd Pd Pd Sc Pd Pd Pd Sc Pd Pd Pd Sc Pd Pd Pd Sc Pd Pd Pd Sc Pd Pd Pd Sc Pd Pd Pd Sc Pd Pd Pd Sc Pd Pd Pd Sc Pd Pd Pd Sc Pd Pd Pd Sc Pd Pd Pd Sc Pd Pd Pd Sc Pd Pd Pd Sc Pd Pd Pd Sc Pd Pd Pd Sc Pd Pd Pd Sc Pd Pd Pd Sc Pd Pd Pd Sc Pd Pd Pd Sc Pd Pd Pd Sc Pd Pd Pd Sc Pd Pd Pd", "substrate_atoms": 112, "positions_from_the_learned_potential_A": [[4.19, 12.56, 6.66], [-2.09, 6.28, 6.55], [-2.09, 6.28, 9.51], [4.18, 12.56, 9.55], [-4.19, 4.19, 12.49], [-2.09, 6.28, 12.49], [-2.09, 6.28, 15.45], [-4.19, 4.19, 15.45], [-4.19, 4.19, 18.41], [-2.09, 6.28, 18.41], [-2.09, 6.28, 21.37], [-4.17, 4.17, 21.36], [4.12, 12.61, 24.29], [-2.09, 6.28, 24.4], [-4.19, 8.37, 6.66], [-2.09, 10.46, 6.55], [-2.09, 10.47, 9.51], [-4.19, 8.37, 9.55], [-4.19, 8.37, 12.49], [-2.09, 10.47, 12.49], [-2.09, 10.47, 15.45], [-4.19, 8.37, 15.45], [-4.19, 8.37, 18.41], [-2.09, 10.47, 18.41], [-2.09, 10.47, 21.4], [-4.18, 8.38, 21.36], [-4.2, 8.36, 24.28], [-2.09, 10.49, 24.48], [0.0, 16.74, 6.66], [-6.28, 10.46, 6.55], [-6.28, 10.47, 9.51], [8.37, 8.37, 9.55], [0.0, 0.0, 12.49], [2.09, 2.09, 12.49], [2.09, 2.09, 15.45], [0.0, 0.0, 15.45], [0.0, 0.0, 18.41], [2.09, 2.09, 18.41], [-6.27, 10.47, 21.37], [-0.02, 0.02, 21.36], [0.05, 16.68, 24.29], [-6.28, 10.45, 24.39], [0.0, 4.19, 6.66], [2.09, 6.28, 6.55], [2.09, 6.28, 9.51], [-0.0, 4.19, 9.55], [0.0, 4.19, 12.49], [2.09, 6.28, 12.49], [2.09, 6.28, 15.45], [0.0, 4.19, 15.45], [0.0, 4.19, 18.41], [2.09, 6.28, 18.41], [2.09, 6.28, 21.31], [-0.02, 4.17, 21.36], [0.07, 4.24, 24.29], [2.09, 6.29, 24.16], [0.0, 8.37, 6.66], [2.09, 10.46, 6.55], [2.09, 10.47, 9.51], [-0.0, 8.37, 9.55], [0.0, 8.37, 12.49], [2.09, 10.47, 12.49], [2.09, 10.47, 15.45], [0.0, 8.37, 15.45], [0.0, 8.37, 18.41], [2.09, 10.47, 18.41], [2.09, 10.47, 21.37], [-0.01, 8.38, 21.36], [0.02, 8.36, 24.28], [2.09, 10.45, 24.39], [0.0, 12.56, 6.66], [2.09, 14.65, 6.55], [-6.28, 6.28, 9.51], [-0.0, 12.56, 9.55], [0.0, 12.56, 12.49], [2.09, 14.65, 12.49], [-6.28, 6.28, 15.45], [0.0, 12.56, 15.45], [0.0, 12.56, 18.41], [2.09, 14.65, 18.41], [-6.28, 6.28, 21.31], [0.0, 12.56, 21.36], [0.04, 12.59, 24.28], [-6.27, 6.29, 24.16], [-4.19, 12.56, 6.66], [-2.09, 14.65, 6.55], [-2.09, 14.65, 9.51], [4.18, 4.19, 9.55], [4.19, 4.19, 12.49], [6.28, 6.28, 12.49], [6.28, 6.28, 15.45], [4.19, 4.19, 15.45], [4.19, 4.19, 18.41], [6.28, 6.28, 18.41], [-2.09, 14.65, 21.37], [-4.18, 12.56, 21.35], [4.15, 4.22, 24.29], [-2.09, 14.64, 24.38], [4.19, 8.37, 6.66], [6.28, 10.46, 6.55], [-2.09, 2.09, 9.51], [4.18, 8.37, 9.55], [4.19, 8.37, 12.49], [6.28, 10.47, 12.49], [6.28, 10.47, 15.45], [4.19, 8.37, 15.45], [4.19, 8.37, 18.41], [6.28, 10.47, 18.41], [-2.09, 2.1, 21.37], [4.21, 8.39, 21.36], [4.13, 8.31, 24.28], [6.28, 10.46, 24.73], [6.29, 7.59, 36.65], [0.7, 15.96, 36.64], [7.68, 8.98, 34.71], [-0.69, 14.56, 34.71], [6.28, 7.59, 32.69], [0.7, 15.96, 32.71], [7.69, 8.97, 30.75], [-0.69, 14.56, 30.74], [6.29, 7.54, 28.75], [0.73, 15.94, 28.73], [7.66, 9.01, 26.91], [-0.71, 14.61, 26.71], [0.7, 2.01, 36.65], [-4.88, 10.38, 36.64], [2.1, 3.4, 34.71], [-6.27, 8.98, 34.71], [0.7, 2.0, 32.69], [-4.88, 10.38, 32.71], [2.1, 3.42, 30.74], [-6.28, 8.98, 30.74], [0.74, 2.01, 28.74], [-4.9, 10.39, 28.79], [2.06, 3.39, 26.71], [-6.3, 9.0, 26.72], [3.5, 4.8, 36.65], [-2.09, 13.17, 36.64], [4.89, 6.19, 34.71], [-3.48, 11.77, 34.71], [3.49, 4.79, 32.69], [-2.09, 13.17, 32.71], [4.88, 6.19, 30.74], [-3.49, 11.79, 30.75], [3.49, 4.81, 28.66], [-2.1, 13.19, 28.77], [4.9, 6.22, 26.71], [-3.45, 11.71, 26.87], [0.7, 13.17, 36.65], [3.49, 13.17, 36.64], [2.1, 14.56, 34.71], [2.1, 11.77, 34.71], [0.7, 13.17, 32.69], [3.49, 13.17, 32.71], [2.1, 14.57, 30.73], [2.09, 11.79, 30.74], [0.71, 13.18, 28.66], [3.47, 13.19, 28.72], [2.1, 14.57, 26.67], [2.13, 11.77, 26.71], [-4.88, 7.59, 36.65], [-2.09, 7.59, 36.64], [-3.49, 8.98, 34.71], [-3.48, 6.19, 34.71], [-4.88, 7.59, 32.69], [-2.09, 7.59, 32.71], [-3.49, 8.98, 30.75], [-3.49, 6.19, 30.74], [-4.9, 7.57, 28.68], [-2.08, 7.56, 28.8], [-3.46, 8.99, 26.92], [-3.47, 6.16, 26.72], [-2.09, 10.38, 36.65], [0.7, 10.38, 36.64], [-0.7, 11.77, 34.71], [-0.69, 8.98, 34.71], [-2.09, 10.38, 32.69], [0.7, 10.38, 32.71], [-0.69, 11.79, 30.75], [-0.68, 8.98, 30.75], [-2.09, 10.39, 28.85], [0.73, 10.39, 28.78], [-0.72, 11.73, 26.88], [-0.73, 9.01, 26.92], [3.5, 10.38, 36.65], [6.28, 10.38, 36.64], [4.89, 11.77, 34.71], [4.89, 8.98, 34.71], [3.49, 10.38, 32.69], [6.28, 10.38, 32.71], [4.87, 11.78, 30.74], [4.88, 8.97, 30.75], [3.45, 10.38, 28.74], [6.28, 10.38, 28.86], [4.91, 11.74, 26.88], [4.92, 9.0, 26.9], [-2.09, 4.8, 36.65], [0.7, 4.8, 36.64], [-0.7, 6.19, 34.71], [-0.69, 3.4, 34.71], [-2.09, 4.79, 32.69], [0.7, 4.8, 32.71], [-0.68, 6.19, 30.74], [-0.68, 3.41, 30.75], [-2.09, 4.83, 28.73], [0.72, 4.82, 28.72], [-0.7, 6.17, 26.71], [-0.72, 3.38, 26.88], [0.7, 7.59, 36.65], [3.49, 7.59, 36.64], [2.1, 8.98, 34.71], [2.1, 6.19, 34.71], [0.7, 7.59, 32.69], [3.49, 7.59, 32.71], [2.1, 8.97, 30.74], [2.1, 6.19, 30.73], [0.72, 7.57, 28.67], [3.47, 7.57, 28.72], [2.13, 9.01, 26.72], [2.1, 6.2, 26.67]], "relaxed_positions_A": [[4.19, 12.56, 6.66], [-2.09, 6.28, 6.55], [-2.09, 6.28, 9.51], [4.18, 12.56, 9.55], [-4.19, 4.19, 12.49], [-2.09, 6.28, 12.49], [-2.09, 6.28, 15.45], [-4.19, 4.19, 15.45], [-4.19, 4.19, 18.41], [-2.09, 6.28, 18.41], [-2.09, 6.28, 21.39], [-4.17, 4.16, 21.37], [4.12, 12.61, 24.31], [-2.09, 6.28, 24.41], [-4.19, 8.37, 6.66], [-2.09, 10.46, 6.55], [-2.09, 10.47, 9.51], [-4.19, 8.37, 9.55], [-4.19, 8.37, 12.49], [-2.09, 10.47, 12.49], [-2.09, 10.47, 15.45], [-4.19, 8.37, 15.45], [-4.19, 8.37, 18.41], [-2.09, 10.47, 18.41], [-2.09, 10.47, 21.4], [-4.18, 8.37, 21.35], [-4.2, 8.35, 24.29], [-2.09, 10.47, 24.41], [0.0, 16.74, 6.66], [-6.28, 10.46, 6.55], [-6.28, 10.47, 9.51], [8.37, 8.37, 9.55], [0.0, 0.0, 12.49], [2.09, 2.09, 12.49], [2.09, 2.09, 15.45], [0.0, 0.0, 15.45], [0.0, 0.0, 18.41], [2.09, 2.09, 18.41], [-6.27, 10.46, 21.38], [-0.02, 0.02, 21.37], [0.06, 16.67, 24.3], [-6.26, 10.45, 24.39], [0.0, 4.19, 6.66], [2.09, 6.28, 6.55], [2.09, 6.28, 9.51], [-0.0, 4.19, 9.55], [0.0, 4.19, 12.49], [2.09, 6.28, 12.49], [2.09, 6.28, 15.45], [0.0, 4.19, 15.45], [0.0, 4.19, 18.41], [2.09, 6.28, 18.41], [2.09, 6.28, 21.31], [-0.02, 4.16, 21.37], [0.07, 4.24, 24.31], [2.09, 6.28, 24.17], [0.0, 8.37, 6.66], [2.09, 10.46, 6.55], [2.09, 10.47, 9.51], [-0.0, 8.37, 9.55], [0.0, 8.37, 12.49], [2.09, 10.47, 12.49], [2.09, 10.47, 15.45], [0.0, 8.37, 15.45], [0.0, 8.37, 18.41], [2.09, 10.47, 18.41], [2.09, 10.46, 21.38], [-0.0, 8.37, 21.35], [0.02, 8.35, 24.29], [2.08, 10.45, 24.39], [0.0, 12.56, 6.66], [2.09, 14.65, 6.55], [-6.28, 6.28, 9.51], [-0.0, 12.56, 9.55], [0.0, 12.56, 12.49], [2.09, 14.65, 12.49], [-6.28, 6.28, 15.45], [0.0, 12.56, 15.45], [0.0, 12.56, 18.41], [2.09, 14.65, 18.41], [-6.28, 6.28, 21.31], [0.0, 12.55, 21.35], [0.03, 12.57, 24.29], [-6.27, 6.28, 24.17], [-4.19, 12.56, 6.66], [-2.09, 14.65, 6.55], [-2.09, 14.65, 9.51], [4.18, 4.19, 9.55], [4.19, 4.19, 12.49], [6.28, 6.28, 12.49], [6.28, 6.28, 15.45], [4.19, 4.19, 15.45], [4.19, 4.19, 18.41], [6.28, 6.28, 18.41], [-2.09, 14.64, 21.38], [-4.19, 12.55, 21.35], [4.16, 4.2, 24.29], [-2.09, 14.62, 24.38], [4.19, 8.37, 6.66], [6.28, 10.46, 6.55], [-2.09, 2.09, 9.51], [4.18, 8.37, 9.55], [4.19, 8.37, 12.49], [6.28, 10.47, 12.49], [6.28, 10.47, 15.45], [4.19, 8.37, 15.45], [4.19, 8.37, 18.41], [6.28, 10.47, 18.41], [-2.09, 2.09, 21.37], [4.21, 8.39, 21.37], [4.13, 8.3, 24.3], [6.28, 10.44, 24.85], [6.29, 7.59, 36.64], [0.7, 15.96, 36.63], [7.68, 8.99, 34.71], [-0.69, 14.57, 34.71], [6.28, 7.59, 32.68], [0.7, 15.97, 32.71], [7.69, 8.98, 30.73], [-0.69, 14.57, 30.72], [6.28, 7.55, 28.75], [0.71, 15.96, 28.72], [7.65, 9.02, 26.88], [-0.69, 14.61, 26.71], [0.71, 2.01, 36.64], [-4.88, 10.38, 36.63], [2.1, 3.4, 34.71], [-6.27, 8.99, 34.71], [0.7, 2.01, 32.68], [-4.88, 10.38, 32.71], [2.1, 3.41, 30.72], [-6.27, 8.98, 30.72], [0.74, 2.01, 28.75], [-4.9, 10.39, 28.75], [2.06, 3.41, 26.71], [-6.31, 8.99, 26.71], [3.5, 4.8, 36.64], [-2.09, 13.17, 36.63], [4.89, 6.2, 34.71], [-3.48, 11.78, 34.71], [3.49, 4.8, 32.68], [-2.09, 13.17, 32.71], [4.88, 6.19, 30.72], [-3.49, 11.79, 30.73], [3.48, 4.82, 28.68], [-2.09, 13.19, 28.74], [4.89, 6.24, 26.71], [-3.45, 11.73, 26.85], [0.71, 13.17, 36.64], [3.49, 13.17, 36.63], [2.1, 14.57, 34.71], [2.1, 11.78, 34.71], [0.7, 13.17, 32.68], [3.49, 13.17, 32.71], [2.1, 14.57, 30.72], [2.1, 11.79, 30.72], [0.72, 13.19, 28.69], [3.48, 13.18, 28.71], [2.1, 14.57, 26.72], [2.14, 11.78, 26.71], [-4.88, 7.59, 36.64], [-2.09, 7.59, 36.63], [-3.49, 8.99, 34.71], [-3.48, 6.2, 34.71], [-4.88, 7.59, 32.68], [-2.09, 7.59, 32.71], [-3.49, 8.98, 30.73], [-3.49, 6.19, 30.72], [-4.9, 7.57, 28.7], [-2.09, 7.57, 28.76], [-3.46, 9.0, 26.89], [-3.48, 6.16, 26.71], [-2.09, 10.38, 36.64], [0.7, 10.38, 36.63], [-0.69, 11.78, 34.71], [-0.69, 8.99, 34.71], [-2.09, 10.38, 32.68], [0.7, 10.38, 32.71], [-0.69, 11.79, 30.73], [-0.68, 8.98, 30.73], [-2.09, 10.39, 28.86], [0.72, 10.39, 28.76], [-0.72, 11.74, 26.85], [-0.72, 9.01, 26.89], [3.5, 10.38, 36.64], [6.28, 10.38, 36.63], [4.89, 11.78, 34.71], [4.89, 8.99, 34.71], [3.49, 10.38, 32.68], [6.28, 10.38, 32.71], [4.88, 11.79, 30.73], [4.88, 8.98, 30.73], [3.45, 10.38, 28.75], [6.28, 10.39, 28.85], [4.92, 11.75, 26.86], [4.92, 9.01, 26.88], [-2.09, 4.8, 36.64], [0.7, 4.8, 36.63], [-0.69, 6.2, 34.71], [-0.69, 3.41, 34.71], [-2.09, 4.8, 32.68], [0.7, 4.8, 32.71], [-0.68, 6.19, 30.72], [-0.68, 3.41, 30.73], [-2.09, 4.84, 28.74], [0.71, 4.81, 28.71], [-0.69, 6.16, 26.71], [-0.72, 3.38, 26.86], [0.71, 7.59, 36.64], [3.49, 7.59, 36.63], [2.1, 8.99, 34.71], [2.1, 6.2, 34.71], [0.7, 7.59, 32.68], [3.49, 7.59, 32.71], [2.1, 8.98, 30.72], [2.1, 6.19, 30.72], [0.72, 7.57, 28.7], [3.49, 7.58, 28.72], [2.13, 8.99, 26.71], [2.09, 6.2, 26.72]], "largest_force_eV_per_A": 0.013}, "run_times": ["structure search with the learned potential PET-MAD and D3 (220 atoms): 234 s on 16 vCPUs (AMD EPYC).", "r²SCAN+rVV10 potentials and edges of a bulk crystal in our DFT code (2 atoms): 9 s on 16 vCPUs (AMD EPYC).", "HSE06 band edges of a bulk crystal in our DFT code (2 atoms): 5 s on 16 vCPUs (AMD EPYC).", "r²SCAN+rVV10 relaxation of a slab in our DFT code, 5 runs (108 to 220 atoms): 89 to 2,203 s each on 16 vCPUs (AMD EPYC, Intel Xeon).", "r²SCAN+rVV10 single point of a slab in our DFT code, 2 runs (220 atoms): 1,115 to 1,145 s each on 60 vCPUs (AMD EPYC, Intel Xeon).", "r²SCAN+rVV10 single point of a slab in our DFT code, 3 runs (108 to 112 atoms): 455 to 502 s each on 16 vCPUs (Intel Xeon)."]}